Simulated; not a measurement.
{"formula": "CsRbZnF5", "space_group": "Pmmm", "property": "magnetic ground state among collinear orders", "method": {"name": "r²SCAN", "program": "dft", "known_error": "On insulators without a U in our tests, it told rightly whether a magnet has a net moment or is an antiferromagnet in 124 of 135, missed measured ordered moments by 0.4 μB on average, and gave an order to 9 of 22 that really have none. Its competing phases and elements may have used any of our builds. Put on one zero, their energies agreed within 0.13 meV per atom in nine of ten, but about one magnetic run in fifty ended in another state."}, "notes": ["The moments are spins alone, and a site's is that within a sphere whose radius is about 0.4 of its atom's shortest bond.", "A label such as F2 counts that element's sites, in the structure's order.", "By the formula's charges, its anions' p bands have holes, which r²SCAN tends to spread too far. A real crystal would probably trap those, on single anions or between two, and so have a wider gap."], "caution": "Some of these results are doubtful; see the notes after them.", "structure": {"cell": {"a": 4.145, "b": 5.946, "c": 6.409}, "sites": [["Cs", "1a", 0, 0, 0], ["Rb", "1g", 0, 0.5, 0.5], ["Zn", "1d", 0.5, 0, 0.5], ["F", "1c", 0, 0, 0.5], ["F", "4v", 0.5, 0.2245, 0.2937]], "relaxed_in": "r²SCAN", "starting_structure": "a guess, made by putting other elements into another crystal's structure, and relaxing or resizing it with learned potentials"}, "values": {"magnetic_order": "antiferromagnetic", "kind_of_order_is_decided_in_this_method": true, "net_moment_μB_per_formula_unit": 0.0, "site_moments_μB": {"Zn": [0.3, -0.3], "F2": [0.17, -0.17]}, "list_of_orders": [{"order": "the ground state's order (spins opposed in all of the Zn–Zn pairs at 4.13 Å, all at 5.96 Å and all at 6.42 Å)", "energy_meV_per_magnetic_atom": -2.3}, {"order": "spins opposed in all of the Zn–Zn pairs at 4.13 Å, all at 5.96 Å and none at 6.42 Å", "energy_meV_per_magnetic_atom": -2.0}, {"order": "spins opposed in none of the Zn–Zn pairs at 4.13 Å, all at 5.96 Å and all at 6.42 Å", "energy_meV_per_magnetic_atom": -1.6}, {"order": "spins opposed in none of the Zn–Zn pairs at 4.13 Å, all at 5.96 Å and none at 6.42 Å", "energy_meV_per_magnetic_atom": -1.4}, {"order": "parallel spins", "energy_meV_per_magnetic_atom": 0}]}, "ground_state": {"method": "r²SCAN", "program": "dft", "energy_above_hull_meV_per_atom": 0}, "notes_on_the_results": {"notes": ["By their coarse meshes of k-points, the list's energies can be several meV off.", "Spins are opposed in all of the Zn–Zn pairs at 4.15 Å and in all at 5.95 Å. The spins form alternating (111) layers, 3.0 Å apart. The pairs that F bridges at over 140° are Zn–F–Zn at 4.15 Å (180°), all opposed.", "This is the lowest state found from nine collinear starts. The list's distances and energies, per Zn, are from rougher runs with fewer k-points, on the structure relaxed from parallel spins. With the two compared states relaxed and with the full k-points, this state lies 2.8 meV per Zn below parallel spins. The list leaves out further states, from +0.3 up."]}}